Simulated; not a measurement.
{"formula": "CaMgP2O7", "space_group": "P-1", "property": "Raman spectrum", "method": {"name": "harmonic modes at Γ, from force constants, Born charges and Raman tensors by perturbation theory in r²SCAN, with Placzek's formula for a powder's areas at 532 nm and 300 K, off resonance", "program": "The DFT code, with our own scripts for the modes, their symmetries and their areas", "known_error": "In our tests on 40 insulators, half of 110 measured Raman lines were met within 1.4%, and nine in ten within 7%; the line of largest area was the one that is measured strongest in 8 of 10 crystals (whose spectra we took from memory), and no efficiency was set against a measured one."}, "notes": ["Strongest means of largest area. Widths aren't calculated, and a narrow line may stand taller.", "Only a few kinds of bond are examined in naming a mode's motion, so it may also stretch others.", "The remaining notes are on the crystal's structure and ground state.", "The gap in r²SCAN is typically 20 to 30% too narrow, by our tests."], "caution": "Some of these results are doubtful; see the notes after them.", "structure": {"cell": {"a": 6.437, "b": 6.531, "c": 6.622, "alpha": 66.14, "beta": 87.03, "gamma": 82.52}, "sites": [["Ca", "2i", 0.14, 0.2313, 0.3203], ["Mg", "2i", 0.3512, 0.4017, 0.7251], ["P", "2i", 0.142, 0.7307, 0.2493], ["P", "2i", 0.3709, 0.8615, 0.8276], ["O", "2i", 0.029, 0.3949, 0.7828], ["O", "2i", 0.066, 0.8838, 0.3631], ["O", "2i", 0.2195, 0.8947, 0.0169], ["O", "2i", 0.2716, 0.7066, 0.7534], ["O", "2i", 0.3283, 0.5542, 0.3646], ["O", "2i", 0.3743, 0.1023, 0.6575], ["O", "2i", 0.4158, 0.244, 0.063]], "relaxed_in": "r²SCAN", "starting_structure": "a guess, made by putting other elements into another crystal's structure, and relaxing or resizing it with learned potentials"}, "values": {"lines_allowed_by_symmetry": 33, "strongest_line_cm-1": 1049, "strongest_line_percent_of_area": 18, "strongest_line_efficiency_1e-9_per_cm_per_sr": 24, "total_efficiency_1e-9_per_cm_per_sr": 130, "lines": [{"frequency_cm-1": 86, "symmetry": "Ag", "area_percent_of_strongest": 29, "kinetic_energy_and_motion": "Ca 77%, O 21%"}, {"frequency_cm-1": 111, "symmetry": "Ag", "area_percent_of_strongest": 4, "kinetic_energy_and_motion": "O 56%, Ca 24%"}, {"frequency_cm-1": 125, "symmetry": "Ag", "area_percent_of_strongest": 4, "kinetic_energy_and_motion": "O 50%, P 26%, Ca 22%"}, {"frequency_cm-1": 142, "symmetry": "Ag", "area_percent_of_strongest": 5, "kinetic_energy_and_motion": "O 84%"}, {"frequency_cm-1": 169, "symmetry": "Ag", "area_percent_of_strongest": 12, "kinetic_energy_and_motion": "O 48%, P 32%; shifts P₂O₇ groups"}, {"frequency_cm-1": 181, "symmetry": "Ag", "area_percent_of_strongest": 5, "kinetic_energy_and_motion": "O 57%, P 20%"}, {"frequency_cm-1": 191, "symmetry": "Ag", "area_percent_of_strongest": 7, "kinetic_energy_and_motion": "O 54%, P 29%; shifts P₂O₇ groups"}, {"frequency_cm-1": 209, "symmetry": "Ag", "area_percent_of_strongest": 6, "kinetic_energy_and_motion": "O 55%, Ca 23%"}, {"frequency_cm-1": 218, "symmetry": "Ag", "area_percent_of_strongest": 2, "kinetic_energy_and_motion": "O 73%"}, {"frequency_cm-1": 240, "symmetry": "Ag", "area_percent_of_strongest": 6, "kinetic_energy_and_motion": "O 64%, Mg 15%"}, {"frequency_cm-1": 264, "symmetry": "Ag", "area_percent_of_strongest": 4, "kinetic_energy_and_motion": "O 45%, Ca 37%"}, {"frequency_cm-1": 290, "symmetry": "Ag", "area_percent_of_strongest": 1, "kinetic_energy_and_motion": "Mg 49%, O 39%; stretches Mg–O"}, {"frequency_cm-1": 295, "symmetry": "Ag", "area_percent_of_strongest": 9, "kinetic_energy_and_motion": "Mg 64%, O 25%; stretches Mg–O"}, {"frequency_cm-1": 314, "symmetry": "Ag", "area_percent_of_strongest": 5, "kinetic_energy_and_motion": "O 43%, Mg 36%, Ca 16%; stretches Mg–O"}, {"frequency_cm-1": 336, "symmetry": "Ag", "area_percent_of_strongest": 1, "kinetic_energy_and_motion": "Mg 42%, O 39%; stretches Mg–O"}, {"frequency_cm-1": 356, "symmetry": "Ag", "area_percent_of_strongest": 22, "kinetic_energy_and_motion": "O 83%; bends P₂O₇ groups"}, {"frequency_cm-1": 379, "symmetry": "Ag", "area_percent_of_strongest": 15, "kinetic_energy_and_motion": "O 85%; bends P₂O₇ groups"}, {"frequency_cm-1": 406, "symmetry": "Ag", "area_percent_of_strongest": 38, "kinetic_energy_and_motion": "O 87%; bends P₂O₇ groups"}, {"frequency_cm-1": 429, "symmetry": "Ag", "area_percent_of_strongest": 5, "kinetic_energy_and_motion": "O 95%; bends P₂O₇ groups"}, {"frequency_cm-1": 490, "symmetry": "Ag", "area_percent_of_strongest": 19, "kinetic_energy_and_motion": "O 90%; bends P₂O₇ groups"}, {"frequency_cm-1": 528, "symmetry": "Ag", "area_percent_of_strongest": 10, "kinetic_energy_and_motion": "O 72%, P 22%; bends P₂O₇ groups"}, {"frequency_cm-1": 544, "symmetry": "Ag", "area_percent_of_strongest": 11, "kinetic_energy_and_motion": "O 80%, P 19%; bends P₂O₇ groups"}, {"frequency_cm-1": 567, "symmetry": "Ag", "area_percent_of_strongest": 5, "kinetic_energy_and_motion": "O 65%, P 34%; bends P₂O₇ groups"}, {"frequency_cm-1": 593, "symmetry": "Ag", "area_percent_of_strongest": 8, "kinetic_energy_and_motion": "O 72%, P 24%; bends P₂O₇ groups"}, {"frequency_cm-1": 618, "symmetry": "Ag", "area_percent_of_strongest": 8, "kinetic_energy_and_motion": "O 78%, P 20%; bends P₂O₇ groups"}, {"frequency_cm-1": 758, "symmetry": "Ag", "area_percent_of_strongest": 97, "kinetic_energy_and_motion": "O 53%, P 47%; stretches P–O symmetrically"}, {"frequency_cm-1": 947, "symmetry": "Ag", "area_percent_of_strongest": 15, "kinetic_energy_and_motion": "O 84%, P 16%; stretches P–O"}, {"frequency_cm-1": 1034, "symmetry": "Ag", "area_percent_of_strongest": 35, "kinetic_energy_and_motion": "O 92%; stretches P–O antisymmetrically"}, {"frequency_cm-1": 1049, "symmetry": "Ag", "area_percent_of_strongest": 100, "kinetic_energy_and_motion": "O 72%, P 28%; stretches P–O"}, {"frequency_cm-1": 1079, "symmetry": "Ag", "area_percent_of_strongest": 12, "kinetic_energy_and_motion": "O 59%, P 41%; stretches P–O antisymmetrically"}, {"frequency_cm-1": 1100, "symmetry": "Ag", "area_percent_of_strongest": 20, "kinetic_energy_and_motion": "O 59%, P 41%; stretches P–O antisymmetrically"}, {"frequency_cm-1": 1155, "symmetry": "Ag", "area_percent_of_strongest": 25, "kinetic_energy_and_motion": "O 58%, P 42%; stretches P–O antisymmetrically"}, {"frequency_cm-1": 1184, "symmetry": "Ag", "area_percent_of_strongest": 18, "kinetic_energy_and_motion": "O 59%, P 41%; stretches P–O antisymmetrically"}], "optical_modes_by_where_symmetry_allows_them": {"Raman": "33Ag", "infrared": "30Au"}, "mean_electronic_permittivity": 2.68}, "ground_state": {"method": "r²SCAN", "program": "dft", "energy_above_hull_meV_per_atom": 0, "magnetic_order": "none"}, "notes_on_the_results": {"notes": ["The line at 758 cm⁻¹ is 97% as strong as the strongest, so a small error could make them change places.", "In the vibration at 1049 cm⁻¹, with the largest move of an atom taken as 0.1 Å, the first-order changes of length include −0.11 to +0.14 Å for P–O (1.50 to 1.61 Å long, and changing most at 1.53), −0.06 to −0.02 Å for Mg–O (2.07 to 2.19 Å long, and changing most at 2.09) and −0.04 to 0.00 Å for Ca–O (2.28 to 2.68 Å long, and changing most at 2.38).", "For the three strongest lines, the sites with at least 15% of the kinetic energy are: O7 (30%), P1 (17%) and O5 (17%) in the Ag line at 1049 cm⁻¹; P2 (24%), P1 (22%) and O3 (21%) in the Ag line at 758 cm⁻¹; O2 (62%) in the Ag line at 406 cm⁻¹. An element's sites are numbered in the structure's order.", "A separate calculation of its harmonic spectrum, by frozen waves, found no imaginary mode at its own wavevectors."]}, "run_times": {"this_property": ["r²SCAN DFPT Γ-point phonons, permittivity and Born charges with their ground state (22 atoms, 48 k-points, further k-points of its own for the field's response): 58 s on 16 vCPUs (AMD EPYC).", "r²SCAN DFPT Raman tensors and χ⁽²⁾ with their ground state (22 atoms, 3×3×3 k-mesh, further k-points of its own for the field's response): 95 s on 16 vCPUs (Intel Xeon).", "Together these used 41 vCPU-minutes."]}}